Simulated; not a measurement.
{"material": "amorphous Si₅₇La₄₃ oxynitride with 12% N", "family": "silicate, aluminate and oxynitride glasses", "design": {"Al": 0, "Mg": 0, "Sr": 0, "La": 43, "Y": 0, "Sc": 0, "Ta": 0, "Ti": 0, "nitrogen": 12}, "nominal_atomic_percent": {"Si": 21.24, "La": 16.02, "O": 55.21, "N": 7.53}, "method": "One small cell of this glass, which a learned potential quenched from the melt. r²SCAN in the DFT code relaxed the atoms without spin, in a cell whose volume the potential had set, and HSE06 was run on the result. A gap lies between a cell's highest filled and lowest empty levels at Γ, so tail and defect states count. The formation energy is from the elements' crystals and O₂ and N₂ molecules, with no correction. The quench is many orders of magnitude faster than any real melt's, and the glass has no hydrogen or pores, so a deposited film may be denser or lighter. This composition may crystallise, unmix or lose nitrogen when it is really melted.", "check_against_measurements": "None of these values has been checked against measurements.", "atoms_in_the_cell": {"La": 14, "N": 6, "O": 46, "Si": 17}, "shows_crystalline_order": false, "formation_energy_ev_per_atom": -3.087, "r2scan_gap_ev": 4.233, "hse06_gap_ev": 5.29, "relaxation": {"converged": true, "steps": 6, "energy_change_ev": -0.106, "largest_force_left_ev_per_angstrom": 0.036}, "structure_from_the_learned_potential": {"cubic_cell_side_angstrom": 10.645, "positions_angstrom": {"La": [[7.136, 5.854, 8.625], [5.852, 6.252, 1.998], [4.542, 9.484, 0.268], [7.187, 1.737, 3.618], [10.293, 8.54, 2.681], [3.052, 2.993, 1.748], [6.246, 1.619, 7.601], [1.403, 1.012, 9.619], [3.597, 7.519, 4.784], [8.656, 1.178, 10.409], [10.347, 6.55, 5.925], [7.669, 9.107, 5.738], [9.542, 4.489, 1.742], [2.631, 4.034, 8.112]], "N": [[6.158, 8.226, 8.807], [4.004, 0.742, 2.905], [7.027, 9.89, 0.433], [9.628, 2.038, 3.704], [0.755, 7.861, 9.107], [3.5, 8.089, 8.583]], "O": [[9.537, 8.483, 7.261], [3.617, 5.238, 5.726], [10.18, 2.397, 8.895], [4.585, 3.153, 7.002], [7.206, 4.948, 0.229], [8.627, 8.134, 9.628], [1.359, 4.596, 2.117], [8.214, 3.885, 8.012], [2.512, 10.523, 0.868], [7.442, 10.099, 3.27], [5.254, 3.753, 1.457], [3.005, 0.414, 5.452], [5.947, 6.656, 4.345], [2.135, 9.199, 3.201], [2.689, 2.839, 10.14], [7.71, 2.735, 1.461], [10.188, 10.221, 9.425], [6.418, 2.485, 9.879], [10.518, 2.381, 1.1], [1.329, 7.099, 1.183], [4.726, 5.526, 8.74], [9.89, 2.894, 6.235], [8.035, 7.804, 1.96], [5.572, 1.048, 5.234], [1.431, 1.172, 2.833], [9.891, 0.025, 1.772], [7.622, 10.488, 8.557], [10.295, 5.667, 10.51], [4.736, 10.504, 8.439], [9.358, 8.181, 4.631], [8.308, 0.849, 5.703], [5.108, 8.75, 6.318], [6.122, 4.158, 5.146], [1.959, 1.832, 7.431], [0.206, 4.752, 7.645], [0.954, 6.629, 3.739], [4.455, 7.096, 0.256], [2.364, 5.92, 9.751], [1.775, 9.944, 7.576], [3.878, 2.865, 4.473], [1.802, 7.546, 6.503], [5.535, 8.602, 2.21], [7.984, 5.092, 3.587], [3.418, 6.179, 2.763], [7.8, 6.137, 6.16], [0.35, 0.542, 5.683]], "Si": [[4.116, 1.187, 4.524], [2.545, 10.599, 2.534], [3.867, 6.648, 9.487], [9.936, 8.739, 8.814], [1.768, 0.558, 6.481], [6.55, 3.458, 0.517], [7.087, 9.132, 1.996], [1.94, 8.323, 7.911], [7.037, 5.543, 4.84], [10.493, 1.394, 2.416], [4.902, 8.95, 7.914], [1.833, 6.107, 2.466], [9.75, 1.565, 5.337], [9.781, 3.503, 7.76], [4.53, 3.936, 5.574], [0.924, 6.591, 10.272], [7.324, 9.191, 9.535]]}}, "structure_relaxed_by_dft": {"cubic_cell_side_angstrom": 10.645, "positions_angstrom": {"La": [[7.145, 5.842, 8.596], [5.875, 6.239, 1.992], [4.532, 9.475, 0.3], [7.151, 1.723, 3.616], [10.31, 8.547, 2.632], [3.043, 3.015, 1.716], [6.226, 1.586, 7.631], [1.391, 1.015, 9.624], [3.611, 7.501, 4.806], [8.657, 1.14, 10.403], [10.359, 6.53, 5.893], [7.68, 9.094, 5.688], [9.521, 4.465, 1.704], [2.615, 4.048, 8.1]], "N": [[6.135, 8.2, 8.818], [4.042, 0.757, 2.947], [7.036, 9.878, 0.424], [9.61, 2.015, 3.696], [0.737, 7.851, 9.099], [3.485, 8.104, 8.606]], "O": [[9.535, 8.449, 7.237], [3.632, 5.25, 5.755], [10.162, 2.42, 8.92], [4.594, 3.173, 7.033], [7.218, 4.925, 0.242], [8.613, 8.109, 9.618], [1.336, 4.62, 2.109], [8.208, 3.882, 7.992], [2.559, 0.001, 0.882], [7.478, 10.081, 3.243], [5.275, 3.726, 1.476], [2.986, 0.439, 5.466], [5.944, 6.673, 4.35], [2.144, 9.239, 3.177], [2.685, 2.854, 10.112], [7.72, 2.7, 1.449], [10.168, 10.193, 9.388], [6.417, 2.472, 9.886], [10.549, 2.393, 1.108], [1.349, 7.115, 1.183], [4.719, 5.53, 8.74], [9.889, 2.89, 6.24], [8.031, 7.777, 1.946], [5.567, 1.036, 5.284], [1.444, 1.213, 2.872], [9.952, 0.032, 1.746], [7.615, 10.454, 8.533], [10.3, 5.68, 10.507], [4.73, 10.496, 8.443], [9.365, 8.161, 4.596], [8.281, 0.869, 5.699], [5.079, 8.739, 6.329], [6.136, 4.179, 5.171], [1.906, 1.844, 7.432], [0.188, 4.757, 7.636], [0.976, 6.65, 3.739], [4.439, 7.09, 0.28], [2.363, 5.917, 9.747], [1.761, 9.937, 7.565], [3.894, 2.885, 4.51], [1.819, 7.524, 6.517], [5.548, 8.601, 2.214], [7.968, 5.119, 3.573], [3.425, 6.146, 2.767], [7.807, 6.164, 6.144], [0.33, 0.539, 5.68]], "Si": [[4.117, 1.213, 4.566], [2.569, 0.009, 2.553], [3.865, 6.654, 9.498], [9.908, 8.716, 8.792], [1.741, 0.563, 6.482], [6.558, 3.438, 0.523], [7.101, 9.111, 1.978], [1.933, 8.322, 7.917], [7.039, 5.562, 4.837], [10.515, 1.402, 2.419], [4.892, 8.943, 7.924], [1.841, 6.111, 2.467], [9.733, 1.567, 5.334], [9.777, 3.504, 7.765], [4.551, 3.949, 5.606], [0.933, 6.596, 10.274], [7.31, 9.167, 9.524]]}}, "run_times": ["a learned potential's quench at 7 K/ps in LAMMPS, 4 melts to a run, 4 runs (400 atoms): 4,101 to 4,192 s each on 4 vCPUs (AMD EPYC).", "a learned potential's quench of 6 small cells in LAMMPS (78 atoms): 167 s on 4 vCPUs (AMD EPYC).", "r²SCAN relaxation, 6 runs (78 to 83 atoms): 25 to 54 s each on 16 vCPUs (AMD EPYC, Intel Xeon).", "r²SCAN single point, 6 runs (78 to 83 atoms): 7 to 11 s each on 16 vCPUs (AMD EPYC, Intel Xeon).", "HSE06 single point, 6 runs (78 to 83 atoms): 14 to 46 s each on 16 vCPUs (AMD EPYC, Intel Xeon)."]}